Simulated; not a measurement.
{"property": "segregation of a dopant, solute or vacancy to a planar fault", "host": "TiN", "host_structure": "rock-salt", "fault": "coherent twin boundary through the cations on (1 1 1)", "guest": "Mn on a site of Ti", "series": ["Guests on sites of Ti at the coherent twin boundary through the cations on (1 1 1) in rock-salt TiN"], "definition": "A segregation energy is that of the cell with the guest at a site, less that with it at the reference, 7.4 Å from the fault's middle. A negative one means that the fault binds the guest. The crystal is mirrored across the boundary.", "method": "r²SCAN in our DFT code, with plane waves and PAW, in a fixed periodic cell of 252 sites, in which the faults lie 17 Å apart and the guest 9.0 Å from its images. The learned potential PET-MAD, which knows no charge, relaxed 12 starts, with the guest or its neighbours pushed off each site. r²SCAN relaxed every atom, from each ideal site and from a form off it, keeping each start's symmetry. The plane waves faded out smoothly about a cutoff of 510 eV, with Gaussian smearing of 0.2 eV, and energies are taken to zero width. It was relaxed on 3×3×1 k-points, and its energy is on 8×8×2. Our DFT code's search for lower electronic states ran on each final structure, on the coarser mesh, and included magnetic ones. PBEsol and RPBE repeated the main sites as single points on r²SCAN's structures, at 480 and 480 eV. The structures were scaled by 0.993 for PBEsol and 1.010 for RPBE, which brings the pure host to that functional's own volume. There is no spin–orbit coupling, and no vibration or temperature. Neighbours are listed out to 2.58 Å, or to 1.22 times the nearest one's distance if that is more. The guest was also pushed 0.3 Å and relaxed again, at the twin's own site along the normal and both ways in the plane, and at the farthest site along the normal.", "known_errors": "These segregation energies haven't been checked against measurements. Wider or longer cells, or denser k-meshes, moved the energies of ten substitutional solutes in nonmagnetic elemental metals by 0.005 eV (5%) on average, and at most by 0.02. Larger cells weren't tried in compounds. A search with three times the starts and no symmetry changed one of 13 cases drawn at random, none of them an interstitial, by over 0.01 eV. That was Ni in TiN, by 0.06, which can leave its site in several directions. A metal's expansion is an estimate, corrected by the finer mesh's stress and a guessed stiffness, and can differ by 0.05 Å from its relaxed structure's.", "segregation_energy_on_the_site_nearest_the_fault's_middle_eV": {"r2SCAN": 0.135, "PBEsol": 0.092, "RPBE": 0.06}, "agreement": "The methods agree on the sign. They span 0.075, or 78% of their mean size.", "lowest_site_near_the_fault": {"height_ang": -2.48, "segregation_energy_eV": {"r2SCAN": -0.015, "PBEsol": 0.001, "RPBE": -0.007}}, "sites": [{"height_ang": 0.0, "segregation_energy_eV": {"r2SCAN": 0.135, "PBEsol": 0.092, "RPBE": 0.06}, "r2SCAN": {"without_the_guest": {"neighbours_ang": "6 N at 2.159", "bader_charge_e": 1.68}, "neighbours_ang": "6 N at 2.213", "move_off_the_site_ang": 0.0, "bader_charge_e": 1.17, "moment_muB": 3.78, "segregation_on_the_coarser_mesh_eV": 0.076}}, {"height_ang": -2.48, "segregation_energy_eV": {"r2SCAN": -0.015, "PBEsol": 0.001, "RPBE": -0.007}, "r2SCAN": {"without_the_guest": {"neighbours_ang": "3 N at 2.096, 3 N at 2.116", "bader_charge_e": 1.88}, "neighbours_ang": "3 N at 2.129, 3 N at 2.172", "move_off_the_site_ang": 0.01, "bader_charge_e": 1.37, "moment_muB": 3.88, "segregation_on_the_coarser_mesh_eV": -0.062}}, {"height_ang": -4.94, "segregation_energy_eV": {"r2SCAN": -0.006}, "r2SCAN": {"without_the_guest": {"neighbours_ang": "3 N at 2.113, 3 N at 2.126", "bader_charge_e": 1.82}, "neighbours_ang": "6 N at 2.158", "move_off_the_site_ang": 0.02, "bader_charge_e": 1.34, "moment_muB": 3.86, "segregation_on_the_coarser_mesh_eV": -0.032}}, {"height_ang": -7.37, "role": "the reference", "stands_at_eV": 0.0, "r2SCAN": {"without_the_guest": {"neighbours_ang": "3 N at 2.111, 3 N at 2.120", "bader_charge_e": 1.83}, "neighbours_ang": "3 N at 2.150, 3 N at 2.162", "move_off_the_site_ang": 0.02, "bader_charge_e": 1.35, "moment_muB": 3.86}}], "change_in_the_fault's_energy_for_each_percent_of_those_sites_mJ_per_m2": {"about": "It's an estimate for dilute guests spread at random, with no segregation. One part sums the energies on the 3 atomic planes of Ti nearest the fault, and is uncertain by about 0.4, from the reference alone. The other is from the fault's own stress, as each per cent changes the lattice by +0.018%, taken as alike along all axes.", "r2SCAN": 3.3, "its_parts": {"from_the_sites": 2.2, "from_the_lattice": 1.2}}, "relaxation_volume_at_the_reference_from_the_cell's_pressure_r2SCAN_ang3": 1.0, "clean_fault_r2SCAN": {"energy_mJ_per_m2": 437, "expansion_along_the_normal_ang": 0.09, "volume_for_each_site_ang3": 9.53}, "perfect_crystal_r2SCAN": {"space_group": "Fm-3m (225)", "unstrained_cell_to_which_the_indices_refer": {"a_ang": 4.232, "b_ang": 4.232, "c_ang": 4.232, "alpha": 90.0, "beta": 90.0, "gamma": 90.0}, "bulk_modulus_at_fixed_shape_and_sites_GPa": 296}, "structures_r2SCAN": {"about": "The atoms are those nearest the guest, in Å from it, with z along the fault's normal.", "cell_ang": [[8.978, 0.0, 0.0], [-4.489, 7.775, 0.0], [0.0, 0.0, 34.388]], "at_a_height_of_0.0_ang": ["Mn 0.000 0.000 0.000", "N -1.538 -0.888 -1.320", "N -1.538 -0.888 1.320", "N 0.000 1.776 -1.320", "N 0.000 1.776 1.320", "N 1.538 -0.888 -1.320", "N 1.538 -0.888 1.320", "Ti -1.512 -2.588 0.000", "Ti 1.512 -2.588 0.000", "Ti -2.997 -0.015 0.000", "Ti -1.486 2.603 0.000", "Ti 1.486 2.603 0.000", "Ti 2.997 -0.015 0.000", "Ti 1.487 0.859 -2.471", "Ti 1.487 0.859 2.471", "Ti 0.000 -1.717 -2.471", "Ti 0.000 -1.717 2.471", "Ti -1.487 0.859 -2.471", "Ti -1.487 0.859 2.471", "N 0.000 -3.451 -1.291", "N 0.000 -3.451 1.291", "N -2.988 1.725 -1.291", "N -2.988 1.725 1.291", "N 2.989 1.725 -1.291", "N 2.989 1.725 1.291", "N 0.000 0.000 -3.702", "N 0.000 0.000 3.702"], "at_the_reference": ["Mn 0.000 0.000 0.000", "N 0.000 1.764 -1.230", "N 1.527 -0.882 -1.230", "N -1.528 -0.882 -1.230", "N 1.521 0.878 1.260", "N 0.000 -1.757 1.260", "N -1.522 0.878 1.260", "Ti 1.495 0.863 -2.426", "Ti 0.000 -1.727 -2.426", "Ti -1.496 0.863 -2.426", "Ti 1.493 2.586 0.024", "Ti -1.493 -2.586 0.024", "Ti 2.986 0.000 0.024", "Ti 1.493 -2.586 0.024", "Ti -2.986 0.000 0.024", "Ti -1.493 2.586 0.024", "Ti -1.489 -0.859 2.443", "Ti 0.000 1.719 2.443", "Ti 1.488 -0.859 2.443", "N 0.000 0.000 -3.646", "N 2.992 1.728 -1.205", "N 0.000 -3.456 -1.205", "N -2.993 1.728 -1.205", "N 2.993 -1.728 1.236", "N 0.000 3.456 1.236", "N -2.993 -1.728 1.236", "N 0.000 0.000 3.690"]}, "notes_on_the_results": {"doubts": ["r²SCAN in VASP gave no result, as its run crashed, or ran out of time or memory."]}, "run_times": ["r²SCAN relaxation of the perfect crystal, in our DFT code (2 atoms): 21 s on 8 vCPUs (AMD EPYC).", "a search of a boundary's structures on the learned potential PET-MAD (28 atoms): 35 s on 16 vCPUs (Intel Xeon).", "r²SCAN relaxation of a fault, with single points of it and of the perfect crystal, in our DFT code (28 atoms): 541 s on 16 vCPUs (AMD EPYC).", "a search of a guest's sites and forms on the learned potential PET-MAD (252 atoms): 77 s on 16 vCPUs (AMD EPYC).", "r²SCAN runs of the wide cell without a guest, in our DFT code, 2 runs (252 atoms): 180 to 843 s each on 16 vCPUs (AMD EPYC).", "r²SCAN relaxation and single point of a guest at one site, in our DFT code, 8 runs (252 atoms): 669 to 3,478 s each on 32 vCPUs (AMD EPYC, Intel Xeon).", "r²SCAN relaxation and single point of a guest at one site, in our DFT code, 4 runs (252 atoms): 67 to 90 s each on one H100.", "PBEsol search for the perfect crystal's volume, in our DFT code (2 atoms): 8 s on 8 vCPUs (AMD EPYC).", "PBEsol single points on r²SCAN's structures, in our DFT code, 2 runs (252 atoms): 1,455 to 3,502 s each on 32 vCPUs (AMD EPYC 9755, Intel Xeon).", "PBEsol single points on r²SCAN's structures, in our DFT code (252 atoms): 67 s on one H100.", "RPBE search for the perfect crystal's volume, in our DFT code (2 atoms): 6 s on 8 vCPUs (AMD EPYC).", "RPBE single points on r²SCAN's structures, in our DFT code, 2 runs (252 atoms): 1,830 to 8,185 s each on 32 vCPUs (AMD EPYC 9755, Intel Xeon).", "RPBE single points on r²SCAN's structures, in our DFT code (252 atoms): 60 s on one H100."]}